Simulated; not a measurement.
{"property": "cleavage with guests", "host": "NiAl", "host_structure": "B2", "plane": "(1 1 0)", "guest": "Cr on Al sites", "coverage": "2.16 per nm², which is 1 in 4 of the plane's own cells", "series": ["The cleavage of B2 NiAl on (1 1 0), with guests on Al sites, 1 in 4 cells", "The cleavage of B2 NiAl on (1 1 0), with Cr on Al sites"], "definition": "The guests lie in an ordered sheet at the cut. The work of separation is the energy to part the crystal at a cut, per unit area, and so is the sum of the two new faces' energies. The rigid one moves the two sides apart with no atom relaxed, and the traction is its slope with the opening. The relaxed work's change for each guest is the guest's energy on the new face less that in the crystal, which is the segregation energy in Rice and Wang's theory of embrittlement. A negative one weakens the crystal. The number of guests is fixed, as in a fast fracture, and every cell is neutral. The relaxed work takes them from their lowest form in the crystal to their lowest on a face, and the rigid one parts the crystal as it has relaxed around them. The rigid values are those of one cut. The cut one layer further along, or one that leaves the guests on the other half, can be weaker. Other defects of the same atoms in the crystal, such as an interstitial guest beside a vacancy, weren't searched, and may be lower. The z axis is the plane's normal, so a slab's upper face is (1 1 0).", "method": "r²SCAN in VASP 6.6.1 (a patched build), on 56 sites that are 14.2 Å thick, in a cell of 7.01 × 7.01 Å at 71°, with about 12.5 Å of vacuum once they're apart. The learned potential PET-MAD ranked the plane's cuts, of which r²SCAN's lowest was taken, and searched the clean faces for a reconstruction in this cell. It then relaxed the guest from the faces' outermost Al sites, and from each sort of Al site in the crystal, in 22 relaxations. r²SCAN relaxed the lowest forms, and every value and structure here is DFT's. In the crystal the plane's lattice and the cell's lean were held, and its height relaxed on the coarser mesh, so the traction at no opening isn't quite zero. The guest started from 10.5 and 3.5 μB, which VASP spreads over all its valence electrons, so that its d shell gets under half. In the guest's relaxations, the host's own atoms were given moments only on a face whose clean form has some. Proposed forms in which a layer peels off were left out, since in a metastable crystal they begin another phase. So were clean faces on which the search's heat or hard shakes had put an atom on another element's site, or sunk one metal below another, which takes diffusion. The slab's middle, with 8 of its atoms, was held as in the crystal. The rest was relaxed on 15 k-points, and the energy is on 36 k-points, with Methfessel–Paxton smearing of 0.2 eV and, where its faces differ, a dipole correction. A relaxation had that only if the slab has a gap and its two vacuum levels differ by over 1 eV. The closed cell has the same points in the plane, and its cut was opened by lengthening its third vector, with fewer points along that as it opens, which can move the curve's tail by up to 3% of the work. All values are from plane waves to 600 eV and the PAW datasets Ni_sv_GW, Al and Cr_sv_GW. Stresses were corrected for the basis's Pulay stress. Moments, parallel on each face, were tried on any d elements among the atoms that lose bonds. A magnetic state is given if it's over 4 meV lower, so where moments are just setting in, a traction can be too high by a few per cent of the peak. PBEsol, RPBE and r²SCAN+rVV10 repeated the key energies, and the traction at r²SCAN's peak, as single points on its structures, strained to their own lattices, but for r²SCAN+rVV10, which is on r²SCAN's. The other functionals had the starting moments of r²SCAN's magnetic states, and tried no others. Bader's charges are from critic2. Neighbours are listed out to 3.02 Å, or to 1.22 times the nearest one's distance if that is more, and gaps are those on the k-mesh. There is no spin–orbit coupling, zero-point motion or temperature.", "known_errors": "Values of this sort haven't been checked against measurements. In a few tests, a finer k-mesh, a thicker slab or single points in a second code, our DFT code, moved a guest's change in the relaxed work by about 0.01 eV, or under 1% of its cell's work. A harder search of 9 random cases moved none by over 0.01 eV. Those forms are included, but a face, or a guest on a site, may have a lower one too. The changes in the rigid work and the traction depend far more on the guest's form, and on how it lies to the cut: with N in AlN, two equally low forms give the first as 0.0 and −1.0 eV. ", "change_in_the_relaxed_work_eV_per_guest": {"r2SCAN": 0.08, "PBEsol": 0.31, "RPBE": 0.12, "r2SCAN+rVV10": 0.12}, "agreement_on_that_change": "The methods agree on the sign. They span 0.23 eV, or 146% of their mean size.", "change_in_the_relaxed_work_percent": {"r2SCAN": 0.7, "PBEsol": 2.9, "RPBE": 1.4, "r2SCAN+rVV10": 1.0}, "change_in_the_rigid_work_eV_per_guest": {"r2SCAN": 0.07, "PBEsol": 0.22, "RPBE": 0.11, "r2SCAN+rVV10": 0.1}, "change_in_the_peak_traction_percent": {"r2SCAN": -0.5, "PBEsol": 0.7, "RPBE": 0.0, "r2SCAN+rVV10": -0.1}, "agreement_on_the_traction's_change": "Every method is within 1.5 percentage points of zero.", "relaxed_work_of_separation_J_per_m2": {"with_guests": {"r2SCAN": 3.58, "PBEsol": 3.73, "RPBE": 2.92, "r2SCAN+rVV10": 4.07}, "clean": {"r2SCAN": 3.55, "PBEsol": 3.62, "RPBE": 2.88, "r2SCAN+rVV10": 4.03}}, "peak_traction_GPa": {"with_guests": {"r2SCAN": 27.8, "PBEsol": 27.2, "RPBE": 22.9, "r2SCAN+rVV10": 29.0}, "clean": {"r2SCAN": 28.0, "PBEsol": 27.0, "RPBE": 22.9, "r2SCAN+rVV10": 29.0}}, "cut": {"bonds_broken_in_the_cell": "16 Ni–Al of 2.48 Å, 8 Ni–Ni of 2.86 Å, 8 Al–Al of 2.86 Å", "outermost_atoms": "4 Ni + 4 Al on both faces", "gap_between_its_atomic_planes_ang": 2.02}, "perfect_crystal_r2SCAN": {"space_group": "Pm-3m (221)", "conventional_cell_to_which_the_indices_refer": {"a_ang": 2.86}, "atoms": [{"element": "Ni", "neighbours_ang": "8 Al at 2.477, 6 Ni at 2.860", "bader_charge_e": -1.86}, {"element": "Al", "neighbours_ang": "8 Ni at 2.477, 6 Al at 2.860", "bader_charge_e": 1.86}]}, "guest_in_the_crystal_r2SCAN": {"distance_from_the_cut's_middle_ang": 1.01, "neighbours_ang": "8 Ni at 2.519, 2 Al at 2.823, 4 Al at 2.835", "bader_charge_e": 0.66, "moment_muB": 2.91, "expansion_along_the_normal_ang": 0.01, "starts_on_the_coarser_mesh": [{"start": "one of the search's, from 10.5 μB on the guest", "ended": "as the one given"}, {"start": "one of the search's, from 3.5 μB on the guest", "energy_eV": 0.0}], "structure": {"cell_ang": [[5.721, -4.045, 0.0], [5.721, 4.045, 0.0], [0.0, -2.023, 14.172]], "atoms_ang": ["Ni -0.002 2.024 1.016", "Al -1.430 -0.015 0.990", "Ni -0.003 4.043 3.038", "Al -1.430 2.021 3.030", "Ni 0.000 6.066 5.064", "Al -1.430 4.043 5.062", "Ni -0.001 8.093 7.091", "Al -1.430 6.070 7.085", "Ni -0.004 10.113 9.110", "Al -1.430 8.092 9.117", "Ni 0.015 12.135 11.098", "Al -1.430 10.128 11.158", "Ni 0.025 14.193 13.159", "Ni 2.846 2.023 1.049", "Al 1.430 0.001 1.017", "Ni 2.865 4.046 3.037", "Al 1.426 2.022 3.043", "Ni 2.861 6.065 5.057", "Al 1.431 4.044 5.061", "Ni 2.860 8.093 7.083", "Al 1.431 6.069 7.086", "Ni 2.863 10.116 9.110", "Al 1.426 8.091 9.104", "Ni 2.863 12.134 11.132", "Al 1.430 10.112 11.130", "Ni 2.836 14.123 13.160", "Al 1.392 12.136 13.160", "Ni 5.736 2.023 1.049", "Al 4.291 0.017 0.991", "Ni 5.716 4.046 3.037", "Al 4.291 2.021 3.046", "Ni 5.720 6.065 5.057", "Al 4.291 4.045 5.064", "Ni 5.721 8.093 7.083", "Al 4.291 6.069 7.083", "Ni 5.718 10.116 9.110", "Al 4.291 8.092 9.102", "Ni 5.719 12.134 11.132", "Al 4.291 10.096 11.157", "Ni 5.745 14.123 13.160", "Al 4.291 12.136 13.160", "Ni 8.584 2.024 1.016", "Al 7.151 0.001 1.017", "Ni 8.584 4.043 3.038", "Al 7.155 2.022 3.043", "Ni 8.581 6.066 5.064", "Al 7.150 4.044 5.061", "Ni 8.582 8.093 7.091", "Al 7.150 6.069 7.086", "Ni 8.586 10.113 9.110", "Al 7.155 8.091 9.104", "Ni 8.567 12.135 11.098", "Al 7.151 10.112 11.130", "Ni 8.557 14.193 13.159", "Al 7.189 12.136 13.160", "Cr -1.430 12.136 13.160"]}}, "guest_on_a_face_r2SCAN": {"face": "upper", "height_over_the_host's_outermost_atom_ang": 0.09, "neighbours_ang": "4 Ni at 2.576, 2 Ni at 2.630, 2 Al at 2.810, 2 Al at 2.962", "bader_charge_e": 0.64, "moment_muB": 3.3, "work_function_eV": {"upper_face": 4.76, "lower_face": 4.84}, "moment_muB_per_cell": 4.11, "starts_on_the_coarser_mesh": [{"start": "one of the search's, from 10.5 μB on the guest", "ended": "as the one given"}, {"start": "one of the search's, from 3.5 μB on the guest", "energy_eV": 0.0}], "structure": {"cell_ang": [[5.721, -4.045, 0.0], [5.721, 4.045, 0.0], [0.0, 0.0, 24.6]], "atoms_ang": ["Ni -0.001 2.023 6.354", "Al -1.431 0.001 6.169", "Ni 0.000 4.046 8.295", "Al -1.431 2.023 8.258", "Ni 0.000 6.068 10.272", "Al -1.431 4.046 10.300", "Ni 0.000 8.091 12.318", "Al -1.431 6.069 12.318", "Ni -0.012 10.109 14.365", "Al -1.431 8.091 14.347", "Ni -0.018 12.136 16.352", "Al -1.431 10.113 16.407", "Ni 0.059 14.216 18.270", "Ni 2.861 2.024 6.354", "Al 1.430 0.001 6.172", "Ni 2.861 4.046 8.297", "Al 1.430 2.023 8.257", "Ni 2.860 6.069 10.272", "Al 1.430 4.046 10.301", "Ni 2.860 8.091 12.318", "Al 1.430 6.069 12.318", "Ni 2.872 10.118 14.365", "Al 1.439 8.091 14.334", "Ni 2.835 12.136 16.336", "Al 1.430 10.114 16.344", "Ni 2.801 14.102 18.270", "Al 1.378 12.136 18.478", "Ni 5.720 2.024 6.354", "Al 4.290 0.001 6.171", "Ni 5.720 4.046 8.297", "Al 4.290 2.023 8.258", "Ni 5.721 6.069 10.272", "Al 4.290 4.046 10.302", "Ni 5.721 8.091 12.318", "Al 4.290 6.069 12.318", "Ni 5.709 10.118 14.365", "Al 4.290 8.091 14.336", "Ni 5.746 12.136 16.336", "Al 4.290 10.115 16.407", "Ni 5.780 14.102 18.270", "Al 4.290 12.136 18.431", "Ni 8.582 2.023 6.354", "Al 7.151 0.001 6.172", "Ni 8.581 4.046 8.295", "Al 7.151 2.023 8.257", "Ni 8.581 6.068 10.272", "Al 7.151 4.046 10.301", "Ni 8.581 8.091 12.318", "Al 7.151 6.069 12.318", "Ni 8.593 10.109 14.365", "Al 7.142 8.091 14.334", "Ni 8.598 12.136 16.352", "Al 7.151 10.114 16.344", "Ni 8.522 14.216 18.270", "Al 7.203 12.136 18.478", "Cr -1.431 12.136 18.570"]}}, "clean_slab_r2SCAN": {"work_function_eV": 4.87, "largest_move_from_the_crystal's_sites_ang": 0.11}, "rigid_opening_with_guests_r2SCAN": {"columns": ["opening_ang", "energy_J_per_m2", "traction_GPa", "largest_moment_muB"], "rows": ["0 | 0.0 | -0.18 | 2.91", "0.25 | 0.316 | 21.6 | 3.02", "0.45 | 0.816 | 27.2 | 3.07", "0.54 | 1.064 | 27.8 | 3.09", "0.65 | 1.366 | 27.1 | 3.11", "0.9 | 2.003 | 23.3 | 3.14", "1.4 | 2.91 | 13.6 | 3.17", "2.2 | 3.512 | 3.72 | 3.16", "apart | 3.767 | – | 3.16"]}, "rigid_opening_clean_r2SCAN": {"columns": ["opening_ang", "energy_J_per_m2", "traction_GPa"], "rows": ["0 | 0.0 | 0.17", "0.25 | 0.322 | 21.9", "0.45 | 0.831 | 27.7", "0.52 | 1.025 | 28.0", "0.65 | 1.386 | 27.3", "0.9 | 2.027 | 23.4", "1.4 | 2.935 | 13.7", "2.2 | 3.5 | 3.41", "apart | 3.744 | –"]}, "run_times": ["r²SCAN relaxation of the crystal, in VASP (2 atoms): 230 s on 16 vCPUs (AMD EPYC).", "a search of cuts and their faces on the learned potential PET-MAD (14 atoms): 77 s on 16 vCPUs (AMD EPYC).", "r²SCAN relaxation of a slab, in VASP (14 atoms): 1,736 s on 16 vCPUs (AMD EPYC).", "r²SCAN trial of moments, in VASP (14 atoms): 523 s on 16 vCPUs (AMD EPYC).", "r²SCAN relaxation of a slab, from a shake, in VASP (14 atoms): 1,610 s on 16 vCPUs (AMD EPYC).", "a search of faces in a wider cell on the learned potential PET-MAD (56 atoms): 253 s on 16 vCPUs (Intel Xeon).", "r²SCAN relaxation of a slab, in VASP, 5 runs (56 atoms): 1,291 to 9,300 s each on 32 vCPUs (AMD EPYC).", "r²SCAN trial of moments, in VASP (56 atoms): 5,514 s on 32 vCPUs (Intel Xeon).", "r²SCAN relaxation of a slab, from a shake, in VASP (56 atoms): 6,139 s on 32 vCPUs (AMD EPYC).", "a search of a guest's sites on the learned potential PET-MAD (56 atoms): 64 s on 16 vCPUs (Intel Xeon).", "r²SCAN single point of the closed cell, in VASP, 3 runs (56 atoms): 1,421 to 10,914 s each on 32 vCPUs (AMD EPYC).", "r²SCAN single point of a slab, in VASP, 4 runs (56 atoms): 3,327 to 23,754 s each on 32 vCPUs (AMD EPYC).", "r²SCAN single point of a partly opened cut, in VASP, 14 runs (56 atoms): 2,170 to 10,158 s each on 32 vCPUs (AMD EPYC, Intel Xeon).", "PBEsol relaxation of the crystal, in VASP (2 atoms): 21 s on 16 vCPUs (AMD EPYC).", "PBEsol single point of the closed cell, in VASP, 2 runs (56 atoms): 3,093 to 4,474 s each on 32 vCPUs (AMD EPYC, Intel Xeon).", "PBEsol single point of a slab, in VASP, 4 runs (56 atoms): 1,531 to 7,881 s each on 32 vCPUs (AMD EPYC, Intel Xeon).", "PBEsol single point of a partly opened cut, in VASP, 2 runs (56 atoms): 1,914 to 6,431 s each on 32 vCPUs (AMD EPYC, Intel Xeon).", "RPBE relaxation of the crystal, in VASP (2 atoms): 35 s on 16 vCPUs (AMD EPYC).", "RPBE single point of the closed cell, in VASP, 2 runs (56 atoms): 1,835 to 6,393 s each on 32 vCPUs (AMD EPYC).", "RPBE single point of a slab, in VASP, 4 runs (56 atoms): 2,106 to 8,537 s each on 32 vCPUs (AMD EPYC, Intel Xeon).", "RPBE single point of a partly opened cut, in VASP, 2 runs (56 atoms): 2,249 to 5,746 s each on 32 vCPUs (AMD EPYC, Intel Xeon).", "r²SCAN+rVV10 single point of the closed cell, in VASP, 2 runs (56 atoms): 1,613 to 9,502 s each on 32 vCPUs (AMD EPYC, Intel Xeon).", "r²SCAN+rVV10 single point of a slab, in VASP, 4 runs (56 atoms): 2,456 to 15,203 s each on 32 vCPUs (AMD EPYC).", "r²SCAN+rVV10 single point of a partly opened cut, in VASP, 2 runs (56 atoms): 2,231 to 8,937 s each on 32 vCPUs (AMD EPYC).", "r²SCAN relaxation of the crystal with its guest, in VASP, 2 runs (56 atoms): 6,059 to 6,334 s each on 32 vCPUs (AMD EPYC, Intel Xeon)."]}